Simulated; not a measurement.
{"subject": "Diffusion of Zn along the coincidence interface of Cu(111) with N-terminated WC-type TaN(0001)", "series": ["Solutes and the host's own atoms diffusing along the coincidence interface of Cu(111) with N-terminated WC-type TaN(0001), in which the moving element changes", "Diffusion of Zn along interfaces of Cu (fcc), in which the liner or cap changes"], "method": "Plane-wave PAW r²SCAN, at a cutoff of 510 eV, with no spin–orbit coupling, zero-point energy, tunnelling or entropy. The periodic cell has 147 sites and one defect, 8.8 Å from its images. Its size is fixed, as are the atoms at its second interface, 14.0 Å away through the Cu and 9.9 Å on the other side. The perfect crystal's cell has 108 sites, and meshes that are about as dense. A learned potential proposed the defect's forms and the hops between them, some of several atoms at once, from 4.5 Å into the Cu, where heights are negative, to 1.0 Å beyond the interface. The guest wasn't tried on the sites of the TaN or inside that, where it may lie lower. An optimiser of ours then relaxed on r²SCAN's forces the forms that might be lowest, and the forms and saddles of the lowest routes, aiming at 0.03 eV/Å, on 6 k-points and with a Gaussian smearing of 0.25 eV. Those runs had no spin. Hops in which atoms pass from site to site in a ring round the cell were left out. Each relaxed hop was traced from end to end, in steps that move no atom by more than about 1 Å, so a short one may have no points but its ends and its top. No frequencies were calculated. Each energy is a single point on 35 k-points, with a search for lower electronic states, extrapolated from a smearing of 0.15 eV. There the program solves a few k-points and interpolates to the rest, and the search's trials take a coarser mesh. The other methods are such single points on r²SCAN's deciding structures, on 35 k-points, scaled to their own volume of Cu: PBEsol (480 eV, lengths × 0.9964) and RPBE (480 eV, lengths × 1.0269). Lengths, charges and moments are r²SCAN's. A route is a chain of hops that carries Zn on without end, at least partly along the named direction, and its migration barrier is its highest point over that defect's lowest form. A guest and its vacancy or extra atom travel together, within about half the cell's width, so routes on which they part are left out. Each activation energy counts from the lowest state in its own cell, so where the interface binds the mover it can have a higher one than the crystal and still carry more. An activation energy adds the cost of forming that defect from the lowest state of Zn in the same cell, with the host's atoms taken from or given to the perfect crystal.", "known_errors": "In random cases without a gap, a second search, twice as hard and on another potential, changed the easiest direction's value by 0.03 eV on average (2% of the mean value), and by over 0.1 eV in 4 of 32, and the other direction's by 0.02 eV on average (1% of the mean value), and by over 0.1 eV in 3 of 32. In tests, mostly of metals' grain boundaries, a new search in a cell of about twice the area changed the easiest direction's value by 0.15 eV on average (8% of the mean value), and by over 0.1 eV in 7 of 12, and the other direction's by 0.13 eV on average (6% of the mean value), and by over 0.1 eV in 3 of 11. One ordered boundary or interface at 0 K isn't a real one, which is more disordered and has many routes.", "lab_check": "This sort missed its lab check, of activation energies along wires' interfaces. Differences between liners or caps were off by 0.39 eV, or 128% of their measured size. Real liners and caps are often amorphous, and ours are crystals.", "clean_interface": {"method": "r²SCAN", "surface_cells_of_wire_and_partner": [4, 3], "angle_between_their_shortest_lattice_vectors_deg": 30.0, "wire_strain_percent": 0, "partner_principal_strains_percent": [-0.6, -0.6], "wire_thickness_A": 14.0, "partner_thickness_A": 9.9, "wire_atoms_in_a_full_layer": 12, "wire_atoms_added_at_the_interface": 0, "wires_outer_layers": [{"atoms": 12, "spacing_from_the_partners_first_layer_A": 1.65}], "pairs_across_the_interface": {"Cu-N": {"shortest_A": 1.88, "within_2.44_A": {"pairs_per_nm2": 31.6, "mean_A": 2.1}}, "Cu-Ta": {"shortest_A": 2.92, "within_3.62_A": {"pairs_per_nm2": 40.6, "mean_A": 3.34}}}, "work_of_parting_one_layer_within_the_wire_J_m2": 3.32, "found_by": "learned potentials' searches over translations and the number of the wire's atoms, with the lowest forms relaxed in r²SCAN. The orientation and termination were chosen, and the interface was kept sharp."}, "in_the_perfect_crystal": [{"defect": "Zn on a site", "searched": {"PET-MAD": {"starts": 5, "forms": 1}, "r²SCAN": {"forms": 1}}, "forms": [{"form": "A", "Zn": {"neighbours_A": {"Cu": [2.54, 2.54, 2.54, 2.54, 2.54, 2.54, 2.54, 2.54, 2.54, 2.55, 2.55, 2.55]}, "next_atom_beyond_those_A": 3.58, "Voronoi_volume_A3": 11.6, "from_the_nearest_Cu_site_A": 0.0, "Bader_charge_e": 0.24}, "over_the_lowest_form_eV": {"r²SCAN": 0.0}}], "lowest_form_over_the_lowest_state_of_Zn_here_eV": {"r²SCAN": 0.0, "PBEsol": 0.0, "RPBE": 0.0}}, {"defect": "Zn in place of Cu, with one Cu vacancy", "searched": {"PET-MAD": {"starts": 20, "forms": 8, "paths": 21}, "r²SCAN": {"forms": 8, "paths": 2, "further_tops_looked_at": 9}}, "forms": [{"form": "A", "Zn": {"neighbours_A": {"Cu": [2.5, 2.51, 2.51, 2.51, 2.53, 2.53, 2.56, 2.56, 2.57, 2.57, 2.6]}, "next_atom_beyond_those_A": 3.5, "Voronoi_volume_A3": 12.6, "from_the_nearest_Cu_site_A": 0.07, "Bader_charge_e": 0.24}, "emptiest_Cu_site_before_it_was_emptied": {"neighbours_A": {"Cu": [2.53, 2.53, 2.53, 2.53, 2.53, 2.53, 2.53, 2.53, 2.53, 2.53, 2.53, 2.53]}, "next_atom_beyond_those_A": 3.58, "Voronoi_volume_A3": 11.4}, "nearest_atom_to_that_site_now_A": 2.46, "Zn_to_that_A": 2.46, "over_the_lowest_form_eV": {"r²SCAN": 0.0}}, {"form": "B", "Zn": {"neighbours_A": {"Cu": [2.54, 2.54, 2.54, 2.54, 2.54, 2.54, 2.55, 2.55, 2.55, 2.55, 2.55, 2.55]}, "next_atom_beyond_those_A": 3.58, "Voronoi_volume_A3": 11.7, "from_the_nearest_Cu_site_A": 0.0, "Bader_charge_e": 0.24}, "emptiest_Cu_site_before_it_was_emptied": {"neighbours_A": {"Cu": [2.53, 2.53, 2.53, 2.53, 2.53, 2.53, 2.53, 2.53, 2.53, 2.53, 2.53, 2.53]}, "next_atom_beyond_those_A": 3.58, "Voronoi_volume_A3": 11.4}, "nearest_atom_to_that_site_now_A": 2.49, "Zn_to_that_A": 7.58, "over_the_lowest_form_eV": {"r²SCAN": 0.06}}, {"form": "C", "Zn": {"neighbours_A": {"Cu": [2.53, 2.54, 2.54, 2.54, 2.54, 2.54, 2.55, 2.55, 2.55, 2.55, 2.55, 2.55]}, "next_atom_beyond_those_A": 3.57, "Voronoi_volume_A3": 11.7, "from_the_nearest_Cu_site_A": 0.01, "Bader_charge_e": 0.24}, "emptiest_Cu_site_before_it_was_emptied": {"neighbours_A": {"Cu": [2.53, 2.53, 2.53, 2.53, 2.53, 2.53, 2.53, 2.53, 2.53, 2.53, 2.53, 2.53]}, "next_atom_beyond_those_A": 3.58, "Voronoi_volume_A3": 11.4}, "nearest_atom_to_that_site_now_A": 2.49, "Zn_to_that_A": 4.37, "over_the_lowest_form_eV": {"r²SCAN": 0.07}}], "lowest_form_over_the_lowest_state_of_Zn_here_eV": {"r²SCAN": 1.09, "PBEsol": 1.19, "RPBE": 0.95}, "main_hops": [{"hop": 1, "between_forms": ["A", "A"], "atoms_that_move_A": [["Zn", 2.39]], "Zn_at_the_top": {"neighbours_A": {"Cu": [2.34, 2.35, 2.35, 2.35, 2.73, 2.73, 2.74, 2.74]}, "next_atom_beyond_those_A": 3.32, "Voronoi_volume_A3": 14.5, "Bader_charge_e": 0.32}, "top_over_its_two_ends_eV": {"r²SCAN": [0.59, 0.59]}, "top_over_the_lowest_form_eV": {"r²SCAN": 0.59}}, {"hop": 2, "between_forms": ["A", "C"], "atoms_that_move_A": [["Cu", 2.46]], "Cu_at_the_top": {"neighbours_A": {"Cu": [2.33, 2.34, 2.34, 2.34, 2.72, 2.72, 2.72, 2.72]}, "next_atom_beyond_those_A": 3.27, "Voronoi_volume_A3": 14.4, "Bader_charge_e": 0.08}, "top_over_its_two_ends_eV": {"r²SCAN": [0.81, 0.74]}, "top_over_the_lowest_form_eV": {"r²SCAN": 0.81}}], "lowest_route_in_any_direction": {"hops_in_a_repeat": 7, "repeat_A": 2.53, "highest_hop": 2, "migration_barrier_eV": {"r²SCAN": 0.81, "PBEsol": 0.83, "RPBE": 0.7}}}, {"defect": "Zn as an interstitial, or on a site beside an interstitial Cu atom", "not_calculated": "The learned potential put this defect's forms, and any routes that it found, over 1 eV above another's."}], "at_the_interface": [{"defect": "Zn on a site", "searched": {"PET-MAD": {"starts": 20, "forms": 4}, "r²SCAN": {"forms": 4}}, "forms": [{"form": "A", "Zn": {"height_A": -0.8, "neighbours_A": {"N": [2.15, 2.16]}, "next_atom_beyond_those_A": 2.5, "Voronoi_volume_A3": 11.0, "from_the_nearest_Cu_site_A": 0.04, "Bader_charge_e": 0.63}, "over_the_lowest_form_eV": {"r²SCAN": 0.0}}, {"form": "B", "Zn": {"height_A": -0.99, "neighbours_A": {"N": [1.9], "Cu": [2.43, 2.43, 2.43, 2.5, 2.5, 2.5, 2.61, 2.61, 2.61]}, "next_atom_beyond_those_A": 3.41, "Voronoi_volume_A3": 10.7, "from_the_nearest_Cu_site_A": 0.01, "Bader_charge_e": 0.46}, "over_the_lowest_form_eV": {"r²SCAN": 0.03}}, {"form": "C", "Zn": {"height_A": -2.9, "neighbours_A": {"Cu": [2.44, 2.51, 2.52, 2.53, 2.53, 2.53, 2.54, 2.56, 2.57, 2.57, 2.57, 2.61]}, "next_atom_beyond_those_A": 3.54, "Voronoi_volume_A3": 11.6, "from_the_nearest_Cu_site_A": 0.01, "Bader_charge_e": 0.25}, "over_the_lowest_form_eV": {"r²SCAN": 0.05}}], "lowest_form_over_the_lowest_state_of_Zn_here_eV": {"r²SCAN": 0.0, "PBEsol": 0.0, "RPBE": 0.0}}, {"defect": "Zn in place of Cu, with one Cu vacancy", "searched": {"PET-MAD": {"starts": 96, "forms": 64, "paths": 90}, "r²SCAN": {"forms": 8, "paths": 11, "further_tops_looked_at": 6}}, "forms": [{"form": "A", "Zn": {"height_A": -0.78, "neighbours_A": {"N": [2.04, 2.25], "Cu": [2.48, 2.5, 2.54, 2.55, 2.57, 2.58, 2.59, 2.67]}, "next_atom_beyond_those_A": 2.98, "Voronoi_volume_A3": 11.7, "from_the_nearest_Cu_site_A": 0.18, "Bader_charge_e": 0.66}, "emptiest_Cu_site_before_it_was_emptied": {"height_A": -0.77, "neighbours_A": {"N": [2.13, 2.14]}, "next_atom_beyond_those_A": 2.48, "Voronoi_volume_A3": 10.9}, "nearest_atom_to_that_site_now_A": 2.17, "Zn_to_that_A": 2.36, "over_the_lowest_form_eV": {"r²SCAN": 0.0}}, {"form": "B", "Zn": {"height_A": -0.78, "neighbours_A": {"N": [2.05, 2.22], "Cu": [2.48, 2.5, 2.51, 2.57, 2.58, 2.58, 2.62, 2.66]}, "next_atom_beyond_those_A": 2.98, "Voronoi_volume_A3": 11.7, "from_the_nearest_Cu_site_A": 0.16, "Bader_charge_e": 0.66}, "emptiest_Cu_site_before_it_was_emptied": {"height_A": -0.77, "neighbours_A": {"N": [2.13, 2.14]}, "next_atom_beyond_those_A": 2.48, "Voronoi_volume_A3": 10.9}, "nearest_atom_to_that_site_now_A": 2.17, "Zn_to_that_A": 2.37, "over_the_lowest_form_eV": {"r²SCAN": 0.01}}, {"form": "C", "Zn": {"height_A": -0.77, "neighbours_A": {"N": [2.09, 2.18]}, "next_atom_beyond_those_A": 2.46, "Voronoi_volume_A3": 11.8, "from_the_nearest_Cu_site_A": 0.12, "Bader_charge_e": 0.66}, "emptiest_Cu_site_before_it_was_emptied": {"height_A": -0.77, "neighbours_A": {"N": [2.13, 2.14]}, "next_atom_beyond_those_A": 2.48, "Voronoi_volume_A3": 10.9}, "nearest_atom_to_that_site_now_A": 2.16, "Zn_to_that_A": 2.42, "over_the_lowest_form_eV": {"r²SCAN": 0.01}}, {"form": "D", "Zn": {"height_A": -0.78, "neighbours_A": {"N": [2.13, 2.14]}, "next_atom_beyond_those_A": 2.5, "Voronoi_volume_A3": 11.2, "from_the_nearest_Cu_site_A": 0.04, "Bader_charge_e": 0.65}, "emptiest_Cu_site_before_it_was_emptied": {"height_A": -0.77, "neighbours_A": {"N": [2.13, 2.14]}, "next_atom_beyond_those_A": 2.48, "Voronoi_volume_A3": 10.9}, "nearest_atom_to_that_site_now_A": 2.17, "Zn_to_that_A": 5.02, "over_the_lowest_form_eV": {"r²SCAN": 0.09}}], "lowest_form_over_the_lowest_state_of_Zn_here_eV": {"r²SCAN": 0.29, "PBEsol": 0.38, "RPBE": 0.13}, "main_hops": [{"hop": 1, "between_forms": ["C", "B"], "atoms_that_move_A": [["Zn", 2.26]], "Zn_at_the_top": {"height_A": -0.88, "neighbours_A": {"N": [1.92, 2.67], "Cu": [2.29, 2.34, 2.4, 2.63, 2.66]}, "next_atom_beyond_those_A": 3.09, "Voronoi_volume_A3": 13.5, "Bader_charge_e": 0.65}, "top_over_its_two_ends_eV": {"r²SCAN": [0.38, 0.38]}, "top_over_the_lowest_form_eV": {"r²SCAN": 0.39}}, {"hop": 2, "between_forms": ["one that isn't listed", "D"], "atoms_that_move_A": [["Cu", 2.33]], "Cu_at_the_top": {"height_A": -0.85, "neighbours_A": {"N": [1.9]}, "next_atom_beyond_those_A": 2.28, "Voronoi_volume_A3": 13.4, "Bader_charge_e": 0.36}, "top_over_the_lowest_form_eV": {"r²SCAN": 0.49}}, {"hop": 3, "between_forms": ["A", "one that isn't listed"], "atoms_that_move_A": [["Cu", 2.37]], "Cu_at_the_top": {"height_A": -0.85, "neighbours_A": {"N": [1.9]}, "next_atom_beyond_those_A": 2.29, "Voronoi_volume_A3": 13.4, "Bader_charge_e": 0.36}, "top_over_the_lowest_form_eV": {"r²SCAN": 0.51}}, {"hop": 4, "between_forms": ["one that isn't listed", "one that isn't listed"], "atoms_that_move_A": [["Cu", 2.39]], "Cu_at_the_top": {"height_A": -0.86, "neighbours_A": {"N": [1.9]}, "next_atom_beyond_those_A": 2.29, "Voronoi_volume_A3": 13.3, "Bader_charge_e": 0.36}, "top_over_the_lowest_form_eV": {"r²SCAN": 0.53}}, {"hop": 5, "between_forms": ["C", "B"], "atoms_that_move_A": [["Cu", 2.42]], "Cu_at_the_top": {"height_A": -0.84, "neighbours_A": {"N": [1.91, 2.63], "Cu": [2.27, 2.36, 2.61, 2.69], "Zn": [2.38]}, "next_atom_beyond_those_A": 3.04, "Voronoi_volume_A3": 13.4, "Bader_charge_e": 0.35}, "top_over_its_two_ends_eV": {"r²SCAN": [0.54, 0.54]}, "top_over_the_lowest_form_eV": {"r²SCAN": 0.55}}], "lowest_route_along_[-101]": {"hops_in_a_repeat": 16, "repeat_A": {"[-101]": 2.53, "[1-21]": 4.38}, "highest_hop": 5, "migration_barrier_eV": {"r²SCAN": 0.55, "PBEsol": 0.59, "RPBE": 0.42}}, "lowest_route_along_[1-21]": {"hops_in_a_repeat": 16, "repeat_A": {"[-101]": 2.53, "[1-21]": 4.38}, "highest_hop": 5, "migration_barrier_eV": {"r²SCAN": 0.55, "PBEsol": 0.59, "RPBE": 0.42}}}, {"defect": "Zn as an interstitial, or on a site beside an interstitial Cu atom", "not_calculated": "The learned potential put this defect's forms, and any routes that it found, over 1 eV above another's."}], "result": {"in the perfect crystal": {"carried_in_r²SCAN_by": "Zn in place of Cu, with one Cu vacancy", "activation_energy_eV": {"r²SCAN": 1.91, "PBEsol": 2.01, "RPBE": 1.64}}, "along [-101]": {"carried_in_r²SCAN_by": "Zn in place of Cu, with one Cu vacancy", "activation_energy_eV": {"r²SCAN": 0.84, "PBEsol": 0.97, "RPBE": 0.56}}, "along [1-21]": {"carried_in_r²SCAN_by": "Zn in place of Cu, with one Cu vacancy", "activation_energy_eV": {"r²SCAN": 0.84, "PBEsol": 0.97, "RPBE": 0.56}}, "segregation_energy_eV_negative_if_bound": {"r²SCAN": -0.05, "PBEsol": -0.04, "RPBE": -0.06}, "easiest_top_over_the_lowest_state_in_the_perfect_crystal_eV": {"r²SCAN": 0.79, "PBEsol": 0.93, "RPBE": 0.5}, "easiest_direction_less_the_perfect_crystal_eV": {"r²SCAN": -1.07, "PBEsol": -1.04, "RPBE": -1.08}, "agreement": "The methods agree on the sign. In r²SCAN, PBEsol and RPBE the activation energy is lower along the interface. They span 0.04 eV, or 4% of the largest.", "with_the_segregation_energy_counted": {"about": "That difference plus the segregation energy is the change in the activation energy of the flux of Zn, while it's dilute and in equilibrium with the perfect crystal. A strongly bound one soon fills its sites, and then gains less.", "easiest_direction_less_the_perfect_crystal_eV": {"r²SCAN": -1.12, "PBEsol": -1.08, "RPBE": -1.14}, "agreement": "The methods agree on the sign. In r²SCAN, PBEsol and RPBE that flux has a lower activation energy along the interface. They span 0.06 eV, or 5% of the largest."}, "log10_rates": {"about": "The common logarithm of (kT/h) exp(−E/kT), per second, with that activation energy as E. The prefactor is assumed, and entropies and correlation are left out, so it may be off by a few powers of ten.", "at_100_C": {"easiest direction": {"r²SCAN": 1.5, "PBEsol": -0.2, "RPBE": 5.3, "spread": 5.5}, "perfect crystal": {"r²SCAN": -12.9, "PBEsol": -14.3, "RPBE": -9.3, "spread": 5.0}}, "at_400_C": {"easiest direction": {"r²SCAN": 6.9, "PBEsol": 5.9, "RPBE": 9.0, "spread": 3.1}, "perfect crystal": {"r²SCAN": -1.2, "PBEsol": -1.9, "RPBE": 0.9, "spread": 2.8}}}}, "structures": {"of": "Zn in place of Cu, with one Cu vacancy, at the interface, relaxed in r²SCAN", "cell_A": [[7.5849, 4.3791, 0.0], [-7.5849, 4.3791, 0.0], [0.0, 0.0, 23.9352]], "interface_at_z_A": 11.97, "symbols": "Ta Ta Ta N N N Ta Ta Ta N N N Ta Ta Ta N N N Cu Cu Cu Cu Cu Cu Cu Cu Cu Cu Cu Cu N N N Ta Ta Ta N N N Ta Ta Ta N N N N N N Ta Ta Ta N N N Ta Ta Ta N N N N N N Ta Ta Ta N N N Ta Ta Ta N N N Cu Cu Cu Cu Cu Cu Cu Cu Cu Cu Cu Cu Cu Cu Cu Cu Cu Cu Cu Cu Cu Cu Cu Cu Cu Cu Cu Cu Cu Cu Cu Cu Cu Cu Cu Cu Cu Cu Cu Cu Cu Cu Cu Cu Cu Cu Cu Cu Cu Cu Cu Cu Cu Cu Cu Cu Cu Cu Cu Cu Cu Cu Cu Cu Cu Cu Cu Cu Cu Cu Zn", "lowest_form_A": [[-1.68, 2.92, 19.83], [3.37, 0.01, 19.83], [0.84, 1.46, 19.83], [1.68, 2.92, 20.98], [1.68, 0.0, 21.09], [-0.84, 1.46, 21.1], [-4.21, 7.3, 19.83], [0.84, 4.39, 19.83], [-1.69, 5.84, 19.83], [-0.84, 7.3, 20.98], [-0.84, 4.38, 21.09], [-3.37, 5.84, 21.1], [0.85, 7.3, 19.83], [5.9, 4.39, 19.83], [3.37, 5.84, 19.83], [4.21, 7.3, 20.98], [4.21, 4.38, 21.09], [1.68, 5.84, 21.1], [1.68, 2.92, 22.86], [2.97, 0.68, 22.65], [0.45, 0.78, 22.65], [-0.9, 2.92, 22.65], [-0.84, 7.3, 22.86], [0.45, 5.06, 22.65], [-2.08, 5.16, 22.65], [-3.43, 7.3, 22.65], [4.21, 7.3, 22.86], [5.5, 5.06, 22.65], [2.98, 5.16, 22.65], [1.63, 7.3, 22.65], [1.69, 2.91, 12.85], [1.72, -0.01, 12.77], [-0.87, 1.49, 12.77], [-1.68, 2.92, 14.02], [3.38, 0.01, 14.04], [0.83, 1.45, 13.97], [1.69, 2.92, 15.5], [1.68, 0.0, 15.5], [-0.84, 1.46, 15.5], [3.37, 2.92, 16.92], [3.37, 0.0, 16.93], [0.84, 1.46, 16.91], [1.68, 2.92, 18.34], [1.68, 0.0, 18.34], [-0.84, 1.46, 18.34], [-0.84, 7.3, 12.86], [-0.84, 4.38, 12.76], [-3.37, 5.84, 12.76], [-4.21, 7.31, 14.02], [0.85, 4.38, 14.01], [-1.68, 5.84, 14.02], [-0.84, 7.3, 15.5], [-0.84, 4.38, 15.5], [-3.36, 5.85, 15.51], [0.84, 7.3, 16.92], [0.84, 4.38, 16.92], [-1.68, 5.84, 16.92], [-0.84, 7.3, 18.34], [-0.84, 4.38, 18.34], [-3.37, 5.84, 18.34], [4.21, 7.32, 12.87], [4.21, 4.38, 12.75], [1.68, 5.84, 12.76], [0.85, 7.31, 14.01], [5.9, 4.39, 14.0], [3.37, 5.84, 14.01], [4.22, 7.3, 15.52], [4.22, 4.38, 15.5], [1.69, 5.84, 15.5], [5.9, 7.3, 16.92], [5.9, 4.38, 16.92], [3.37, 5.84, 16.92], [4.21, 7.3, 18.34], [4.21, 4.38, 18.34], [1.68, 5.84, 18.34], [2.95, 2.17, 0.84], [4.22, 0.02, 0.84], [1.68, 0.0, 0.78], [0.39, 2.19, 0.84], [-0.85, 1.46, 2.91], [-2.11, 3.65, 2.89], [0.41, 3.65, 2.89], [1.67, 1.45, 2.89], [0.41, 0.73, 4.96], [-0.86, 2.92, 4.96], [1.67, 2.92, 4.96], [2.94, 0.73, 4.96], [1.67, -0.0, 7.01], [0.4, 2.19, 7.02], [2.95, 2.19, 7.02], [4.2, 0.0, 7.04], [0.37, 3.64, 9.07], [1.67, 1.45, 9.04], [-0.84, 1.45, 9.15], [-2.11, 3.66, 9.09], [1.64, 2.9, 10.98], [-0.88, 2.85, 11.23], [0.42, 6.55, 0.84], [1.69, 4.39, 0.84], [-0.85, 4.38, 0.78], [-2.13, 6.58, 0.84], [-3.38, 5.84, 2.91], [-4.64, 8.03, 2.89], [-2.12, 8.03, 2.89], [-0.86, 5.83, 2.89], [-2.12, 5.11, 4.96], [-3.38, 7.3, 4.96], [-0.85, 7.3, 4.96], [0.41, 5.11, 4.96], [-0.86, 4.38, 7.01], [-2.13, 6.56, 7.03], [0.42, 6.56, 7.03], [1.67, 4.38, 7.03], [-2.14, 8.03, 9.09], [-0.85, 5.82, 9.08], [-3.4, 5.83, 9.15], [-4.65, 8.05, 9.08], [-0.86, 7.28, 10.99], [0.43, 5.04, 11.2], [-2.11, 5.14, 11.21], [-3.45, 7.3, 11.2], [5.48, 6.55, 0.84], [6.75, 4.39, 0.84], [4.21, 4.38, 0.78], [2.92, 6.57, 0.84], [1.68, 5.84, 2.91], [0.42, 8.03, 2.89], [2.94, 8.03, 2.89], [4.2, 5.83, 2.89], [2.94, 5.11, 4.96], [1.68, 7.3, 4.96], [4.2, 7.3, 4.96], [5.47, 5.11, 4.96], [4.2, 4.38, 7.01], [2.94, 6.56, 7.04], [5.47, 6.57, 7.03], [6.73, 4.38, 7.04], [2.9, 8.02, 9.08], [4.23, 5.81, 9.09], [1.67, 5.84, 9.15], [0.41, 8.05, 9.07], [4.2, 7.3, 11.0], [5.58, 5.06, 11.22], [2.98, 5.16, 11.21], [1.58, 7.3, 11.22], [2.8, 0.7, 11.18]], "top_of_the_easiest_route_A": [[-1.68, 2.92, 19.83], [3.37, 0.01, 19.83], [0.84, 1.46, 19.83], [1.68, 2.92, 20.98], [1.68, 0.0, 21.09], [-0.84, 1.46, 21.1], [-4.21, 7.3, 19.83], [0.84, 4.39, 19.83], [-1.69, 5.84, 19.83], [-0.84, 7.3, 20.98], [-0.84, 4.38, 21.09], [-3.37, 5.84, 21.1], [0.85, 7.3, 19.83], [5.9, 4.39, 19.83], [3.37, 5.84, 19.83], [4.21, 7.3, 20.98], [4.21, 4.38, 21.09], [1.68, 5.84, 21.1], [1.68, 2.92, 22.86], [2.97, 0.68, 22.65], [0.45, 0.78, 22.65], [-0.9, 2.92, 22.65], [-0.84, 7.3, 22.86], [0.45, 5.06, 22.65], [-2.08, 5.16, 22.65], [-3.43, 7.3, 22.65], [4.21, 7.3, 22.86], [5.5, 5.06, 22.65], [2.98, 5.16, 22.65], [1.63, 7.3, 22.65], [1.71, 2.92, 12.86], [1.7, 0.01, 12.75], [-0.84, 1.47, 12.76], [-1.68, 2.93, 14.0], [3.37, 0.01, 14.04], [0.84, 1.46, 14.02], [1.68, 2.92, 15.51], [1.68, 0.0, 15.5], [-0.84, 1.47, 15.5], [3.37, 2.93, 16.92], [3.37, 0.01, 16.93], [0.84, 1.47, 16.92], [1.69, 2.92, 18.34], [1.68, 0.0, 18.34], [-0.84, 1.46, 18.34], [-0.86, 7.31, 12.84], [-0.8, 4.37, 12.77], [-3.4, 5.84, 12.79], [-4.2, 7.32, 14.0], [0.84, 4.39, 14.02], [-1.69, 5.83, 13.99], [-0.84, 7.3, 15.5], [-0.84, 4.39, 15.5], [-3.37, 5.85, 15.5], [0.84, 7.3, 16.92], [0.84, 4.38, 16.92], [-1.69, 5.84, 16.92], [-0.84, 7.3, 18.34], [-0.84, 4.38, 18.34], [-3.37, 5.84, 18.34], [4.22, 7.33, 12.86], [4.22, 4.42, 12.78], [1.69, 5.84, 12.77], [0.84, 7.31, 14.01], [5.9, 4.39, 14.01], [3.37, 5.85, 14.02], [4.22, 7.31, 15.51], [4.21, 4.39, 15.51], [1.68, 5.85, 15.51], [5.9, 7.3, 16.92], [5.9, 4.38, 16.92], [3.37, 5.85, 16.92], [4.21, 7.3, 18.34], [4.21, 4.38, 18.34], [1.68, 5.84, 18.34], [2.95, 2.16, 0.84], [4.23, 0.01, 0.84], [1.68, -0.01, 0.77], [0.4, 2.19, 0.84], [-0.85, 1.44, 2.91], [-2.1, 3.63, 2.88], [0.41, 3.64, 2.89], [1.68, 1.43, 2.88], [0.42, 0.7, 4.96], [-0.85, 2.9, 4.96], [1.68, 2.89, 4.95], [2.95, 0.7, 4.93], [1.7, -0.03, 6.99], [0.4, 2.15, 7.03], [2.94, 2.16, 6.98], [4.21, -0.06, 6.98], [0.38, 3.61, 9.1], [1.69, 1.43, 9.06], [-0.86, 1.42, 9.18], [-2.11, 3.62, 9.06], [1.74, 2.92, 10.99], [0.48, 0.83, 11.21], [-0.92, 2.96, 11.22], [0.42, 6.54, 0.84], [1.7, 4.38, 0.84], [-0.85, 4.37, 0.78], [-2.13, 6.56, 0.84], [-3.37, 5.82, 2.9], [-4.63, 8.01, 2.88], [-2.11, 8.01, 2.89], [-0.85, 5.81, 2.89], [-2.1, 5.08, 4.95], [-3.37, 7.27, 4.95], [-0.84, 7.27, 4.96], [0.42, 5.08, 4.97], [-0.84, 4.35, 7.03], [-2.1, 6.53, 7.02], [0.43, 6.52, 7.05], [1.68, 4.34, 7.04], [-2.12, 7.94, 9.12], [-0.87, 5.79, 9.15], [-3.41, 5.76, 8.98], [-4.61, 7.99, 9.06], [-0.59, 7.38, 10.99], [0.4, 5.04, 11.24], [-2.6, 6.34, 11.13], [5.48, 6.54, 0.84], [6.76, 4.39, 0.84], [4.21, 4.37, 0.78], [2.92, 6.56, 0.84], [1.68, 5.82, 2.91], [0.43, 8.01, 2.89], [2.94, 8.01, 2.88], [4.21, 5.81, 2.88], [2.95, 5.07, 4.96], [1.69, 7.26, 4.96], [4.21, 7.26, 4.94], [5.48, 5.08, 4.96], [4.22, 4.33, 7.02], [2.94, 6.51, 7.03], [5.48, 6.52, 7.03], [6.74, 4.35, 7.04], [2.95, 7.96, 9.06], [4.23, 5.75, 9.08], [1.68, 5.77, 9.18], [0.48, 8.02, 9.03], [4.24, 7.22, 10.99], [5.5, 4.95, 11.23], [3.04, 5.02, 11.22], [1.75, 7.21, 11.21], [3.0, 0.65, 11.16]]}, "run_times": ["search for forms and paths on the learned potential PET-MAD, 13 runs (107 to 147 atoms): 2 to 2,328 s each on 8 vCPUs (AMD EPYC, Intel Xeon).", "search for forms and paths on the learned potential PET-MAD, 2 runs (146 to 148 atoms): 683 to 8,042 s each on 16 vCPUs (AMD EPYC).", "force constants on the learned potential PET-MAD, from which DFT's optimiser starts, 9 runs (146 to 147 atoms): 79 to 250 s each on 8 vCPUs (AMD EPYC, Intel Xeon).", "r²SCAN relaxations of forms, paths and saddles in the DFT code, 11 runs (146 to 147 atoms): 11 to 153 s each on one H100.", "r²SCAN single point, with a search for lower electronic states, in the DFT code, 18 runs (107 to 147 atoms): 36 to 75 s each on one H100.", "PBEsol stresses of the perfect crystal, for its lattice, in the DFT code (1 atoms): 4 s on 16 vCPUs (AMD EPYC).", "PBEsol single point, with a search for lower electronic states, in the DFT code, 11 runs (107 to 147 atoms): 22 to 43 s each on one H100.", "RPBE stresses of the perfect crystal, for its lattice, in the DFT code (1 atoms): 5 s on 16 vCPUs (AMD EPYC).", "RPBE single point, with a search for lower electronic states, in the DFT code, 11 runs (107 to 147 atoms): 24 to 45 s each on one H100.", "r²SCAN single point, with a search for lower electronic states, in the DFT code, 2 runs (108 to 147 atoms): 789 to 881 s each on 16 vCPUs (AMD EPYC, AMD EPYC 9755).", "PBEsol single point, with a search for lower electronic states, in the DFT code (147 atoms): 477 s on 16 vCPUs (AMD EPYC).", "RPBE single point, with a search for lower electronic states, in the DFT code (147 atoms): 590 s on 16 vCPUs (AMD EPYC).", "r²SCAN relaxations of forms, paths and saddles in the DFT code, 11 runs (107 to 108 atoms): 97 to 584 s each on 8 vCPUs (AMD EPYC, AMD EPYC 9755)."]}